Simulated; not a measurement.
{"series": "Adsorption of N on H-ended (100) faces", "what_changes": "the semiconductor", "about": "These values are gathered from the members' own records, and the series may have further members that aren't given here. A pair of members is compared in the methods that have both. The methods disagree on it if two put it in opposite orders, each by more than any stated margin, and it's otherwise too close to tell if one is within that margin. Signs are counted likewise. A percentage is null where the mean size is within the margin. Agreement between methods doesn't show that they're right.", "quantities": [{"quantity": "adsorption energy, in eV", "methods_and_checks": ["Plane-wave PAW DFT, with one adsorbate in a periodic slab's cell. A learned potential proposed the poses, r²SCAN+rVV10 relaxed the best, and the other functionals took its lowest structure, which they relaxed again on metals and left as it was elsewhere, so another form may be lower in them. Each value is for the lowest structure found in which the adsorbate stays whole, counted from the clean slab and the free adsorbate, and is negative for binding. A member that reacted in every start, or in effect in its lowest structure, is missing. Reactions weren't searched for and no barrier was calculated, so a member with no remark on a lower product may be only metastable too. Members can also differ in their cell, as each one's coverage shows, and unlike surfaces in their slab's thickness and in how fully they're ended."], "members": [{"member": "diamond(100)-(2×1), with one H on each dimer atom", "note": "1.0 per nm²; no bond to the surface; the search also met a lower product of a reaction, at -3.02 eV in r²SCAN+rVV10; its class is unchecked against measurements", "r²SCAN+rVV10": -0.09, "rev-vdW-DF2": -0.11, "RPBE-D3": -0.11, "HSE06-D3": -0.08, "ωB97M-V": -0.09}, {"member": "Si(100)-(2×1), with one H on each dimer atom", "note": "0.8 per nm²; N bonded to the surface's Si at 1.68 Å, with 1 Si–Si bond of the slab opened; its class is unchecked against measurements; its own record has a doubt", "r²SCAN+rVV10": -4.56, "rev-vdW-DF2": -4.87, "RPBE-D3": -4.6, "HSE06-D3": -4.42}, {"member": "Si₀.₅Ge₀.₅(100)-(2×1), with one H on each dimer atom", "note": "0.8 per nm²; N bonded to the surface's Si at 1.67 Å, with 1 Si–Si bond of the slab opened; the search also met a lower product of a reaction, at -4.59 eV in r²SCAN+rVV10; its class is unchecked against measurements", "r²SCAN+rVV10": -4.24, "rev-vdW-DF2": -4.55, "RPBE-D3": -4.26, "HSE06-D3": -4.11, "ωB97M-V": -4.03}, {"member": "Ge(100)-(2×1), with one H on each dimer atom", "note": "0.8 per nm²; N bonded to the surface's Ge at 1.82 Å, with 1 Ge–Ge bond of the slab opened; the search also met a lower product of a reaction, at -3.84 eV in r²SCAN+rVV10; its class is unchecked against measurements", "r²SCAN+rVV10": -3.26, "rev-vdW-DF2": -3.6, "RPBE-D3": -3.43, "HSE06-D3": -3.17, "ωB97M-V": -3.02}, {"member": "GaAs(100)-(2×2), ending in As dimers with one H each", "note": "0.8 per nm²; N bonded to the surface's As at 1.82 Å, with 2 As–Ga bonds of the slab opened, reaching below the outermost atoms; the search also met a lower product of a reaction, at -4.39 eV in r²SCAN+rVV10; its class is unchecked against measurements", "r²SCAN+rVV10": -3.74, "rev-vdW-DF2": -4.06, "RPBE-D3": -3.81, "HSE06-D3": -3.66, "ωB97M-V": -3.72}, {"member": "InP(100)-(2×2), ending in P dimers with one H each", "note": "0.7 per nm²; N bonded to the surface's P at 1.62 Å, reaching below the outermost atoms; the search also met a lower product of a reaction, at -4.16 eV in r²SCAN+rVV10; its class is unchecked against measurements", "r²SCAN+rVV10": -3.97, "rev-vdW-DF2": -4.23, "RPBE-D3": -3.97, "HSE06-D3": -3.83, "ωB97M-V": -3.8}], "agreement": {"margin": 0.05, "all methods": {"on_each_member's_sign": {"agree": 6, "disagree": 0}, "on_each_pair's_order": {"agree": 15, "disagree": 0}}, "rev-vdW-DF2 against r²SCAN+rVV10": {"on_each_member's_sign": {"agree": 6, "disagree": 0}, "on_each_pair's_order": {"agree": 15, "disagree": 0}, "mean_difference": -0.26, "mean_absolute_difference_as_percent_of_the_mean_size": 7.9, "mean_absolute_difference_in_changes_between_members_as_percent_of_their_mean_size": 7.0}, "RPBE-D3 against r²SCAN+rVV10": {"on_each_member's_sign": {"agree": 6, "disagree": 0}, "on_each_pair's_order": {"agree": 15, "disagree": 0}, "mean_difference": -0.0533, "mean_absolute_difference_as_percent_of_the_mean_size": 1.6, "mean_absolute_difference_in_changes_between_members_as_percent_of_their_mean_size": 4.0}, "HSE06-D3 against r²SCAN+rVV10": {"on_each_member's_sign": {"agree": 6, "disagree": 0}, "on_each_pair's_order": {"agree": 15, "disagree": 0}, "mean_difference": 0.0983, "mean_absolute_difference_as_percent_of_the_mean_size": 3.0, "mean_absolute_difference_in_changes_between_members_as_percent_of_their_mean_size": 3.4}, "ωB97M-V against r²SCAN+rVV10": {"on_each_member's_sign": {"agree": 5, "disagree": 0}, "on_each_pair's_order": {"agree": 10, "disagree": 0}, "mean_difference": 0.128, "mean_absolute_difference_as_percent_of_the_mean_size": 4.2, "mean_absolute_difference_in_changes_between_members_as_percent_of_their_mean_size": 7.4}}}]}